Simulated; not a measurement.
{"kind": "a ferroelectric domain wall", "material": "KNbO₃", "phase": "the tetragonal perovskite (P4mm), whose non-polar parent is cubic", "condition": "on its own relaxed lattice", "wall": "180° wall on (100)", "method": "Plane-wave PAW DFT at 0 K, with no applied field and no zero-point energy, in the DFT code, whose builds are named with the runs below. The main method is r²SCAN+rVV10, on whose forces the structures were relaxed. The periodic cell has 45 sites and two walls, and is 36 Å long. The learned potential PET-MAD proposed some starts and steps.", "no_result": "On relaxing in r²SCAN+rVV10, even a single domain left its structure, once its symmetry was no longer held.", "run_times": ["r²SCAN+rVV10 relaxation of the unit cell, with starts or steps proposed by the learned potential PET-MAD, and its Berry phases (5 atoms): 40 s on 8 vCPUs (AMD EPYC).", "r²SCAN+rVV10 relaxations and elastic bands of a clean wall in the DFT code, with starts or steps proposed by the learned potential PET-MAD (45 atoms): 176 s on 8 vCPUs (AMD EPYC).", "r²SCAN relaxation of the unit cell, with starts or steps proposed by the learned potential PET-MAD, and its Berry phases (5 atoms): 39 s on 8 vCPUs (AMD EPYC).", "r²SCAN relaxations and elastic bands of a clean wall in the DFT code, with starts or steps proposed by the learned potential PET-MAD (45 atoms): 142 s on 8 vCPUs (AMD EPYC).", "PBEsol relaxation of the unit cell, with starts or steps proposed by the learned potential PET-MAD, and its Berry phases (5 atoms): 43 s on 8 vCPUs (AMD EPYC).", "PBEsol relaxations and elastic bands of a clean wall in the DFT code, with starts or steps proposed by the learned potential PET-MAD (45 atoms): 150 s on 8 vCPUs (AMD EPYC)."]}